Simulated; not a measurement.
{"series": "Re in place of Nb at the dislocations of Nb", "what_changes": "the dislocation", "about": "These values are gathered from the members' own records, and the series may have further members that aren't given here. A pair of members is compared in the methods that have both. The methods disagree on it if two put it in opposite orders, each by more than any stated margin, and it's otherwise too close to tell if one is within that margin. Signs are counted likewise. A percentage is null where the mean size is within the margin. Agreement between methods doesn't show that they're right.", "quantities": [{"quantity": "the binding energy at the best place found, in eV (positive for attraction)", "methods_and_checks": ["Plane-wave PAW DFT, on periodic arrays of dislocations 1 to 4 nm apart. PBEsol relaxed the structures, or RPBE those of Fe, Co and Ni, and the other methods are single points. This kind of calculation narrowly missed its check against measurements. r²SCAN gave 9 of 13 bindings within a factor of 1.5 (median error 18%), while H in Al, N in Fe, O in Ta and Ag in Al were 36 to 70% too weak. Differences between like cases had 13 of 16 signs right, but a median error of 53%, where 50% was allowed. That covers only the hosts Al, Fe, Ni, Cu, Ag, Ta and W."], "members": [{"member": "1/2⟨111⟩ edge dislocation", "note": "Its record lists doubts.", "PBEsol": -0.08, "r²SCAN": -0.1, "RPBE": -0.06}, {"member": "1/2⟨111⟩ screw dislocation", "note": "Its record lists doubts.", "PBEsol": -0.05, "r²SCAN": -0.03, "RPBE": -0.03}, {"member": "1/2⟨111⟩ 71° mixed dislocation", "note": "Its record lists doubts.", "PBEsol": -0.03, "r²SCAN": -0.03, "RPBE": -0.01}], "agreement": {"margin": 0.03, "all methods": {"on_each_member's_sign": {"agree": 1, "disagree": 0, "too_close_to_tell": 2}, "on_each_pair's_order": {"agree": 1, "disagree": 0, "too_close_to_tell": 2}}, "r²SCAN against PBEsol": {"on_each_member's_sign": {"agree": 1, "disagree": 0, "too_close_to_tell": 2}, "on_each_pair's_order": {"agree": 1, "disagree": 0, "too_close_to_tell": 2}, "mean_difference": 0.0, "mean_absolute_difference_as_percent_of_the_mean_size": 25.0, "mean_absolute_difference_in_changes_between_members_as_percent_of_their_mean_size": 80.0}, "RPBE against PBEsol": {"on_each_member's_sign": {"agree": 1, "disagree": 0, "too_close_to_tell": 2}, "on_each_pair's_order": {"agree": 1, "disagree": 0, "too_close_to_tell": 2}, "mean_difference": 0.02, "mean_absolute_difference_as_percent_of_the_mean_size": 37.5, "mean_absolute_difference_in_changes_between_members_as_percent_of_their_mean_size": 0.0}}}]}